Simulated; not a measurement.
{"material": "Pnma TiSi(210) on Ia-3 Sc₂O₃(100)", "family": "metals on semiconductors and insulators", "design": {"substrate": "Sc2O3", "film": "TiSi", "fit": 1}, "method": "One abrupt interface between two stoichiometric slabs in vacuum, at 0 K, with the film strained to the substrate. Indices are on the axes of each space group's standard setting. Each crystal was relaxed beforehand in r²SCAN+rVV10 in VASP. The learned potential PET-MAD ranked its faces and endings, and with D3 chose the arrangement, and but for magnetic metals and some other magnets set the film's thinning and inner displacements and each slab's far face, which DFT holds as they are. r²SCAN+rVV10 in our DFT code (PAW, 480 eV, dipole correction) relaxed up to 6 Å on each side of the interface, and the same atoms of each slab alone, for up to three pairs of endings. The values are those of the pair with the highest work of separation less the cost of its two cuts, which is the potential's less what the bare slabs gain in DFT. Band edges are those of the unstrained bulk crystals in HSE06, plus any spin–orbit shift from r²SCAN in VASP, lined up by the atoms' potentials in each slab's middle, and followed to the interface along any field there.", "check_against_measurements": {"summary": "The barriers were compared with published measurements on 249 pairs, whatever face was measured and with a pair's two barriers related by its measured gap, and were 0.45 eV off for electrons and 0.53 for holes (root mean square), with the largest misses on wide gaps. Their differences between two substrates under one metal beat predicting none, though for electrons only narrowly without the gaps of over 5 eV, but those between two metals on one substrate didn't: they were 0.44 eV off against 0.38, though 70% of those measured at 0.2 eV or more had the right sign. The works were compared with those of 62 pairs, mostly from liquid drops on ceramics or glass and then raised by 28% (the median by which the solid metals' calculated surface energies exceed their liquids' measured surface tensions), and were 0.76 J/m² too high on average, most of all on nitrides, SiC and diamond, and their differences were worse than predicting none (1.04 against 0.54 J/m²). The dipole is unchecked. Where two metals' barriers were calculated to differ by 0.65 eV or more, the measured difference was typically a third of that, so a ranking of metals is the calculation's, and may not hold in real contacts. The 25 electron barriers that were calculated at 0.6 eV or less, with 1.5 eV or more for holes, were 0.5 eV too low on average. About a fifth of the library was added after this comparison: most of its magnets, ordered alloys and semimetals, every crystal of over 24 atoms, and those with Pr, Nd or a noble gas. Eleven electron barriers with those metals, seven of them Cr's, were then 0.77 eV off, or 0.43 without Cr on BN, which was 2.2 eV too low. Three more were stopped unfinished.", "properties": {"electron barrier": {"bar": "missed, with an error in a change of substrate of 0.63 eV, against a bar of 0.40 and 1.31 for predicting no change", "least_change_taken_as_resolved": "0.65 eV"}, "hole barrier": {"bar": "missed, with an error in a change of substrate of 0.80 eV, against a bar of 0.40 and 1.71 for predicting no change", "least_change_taken_as_resolved": "0.8 eV"}}, "failed": {"a barrier's change between two metals on one substrate": "an error of 0.44 eV, against a bar of 0.40 and 0.38 for predicting no change", "work of separation": "an error in a change of 1.04 J/m², against a bar of 0.45 and 0.54 for predicting no change"}}, "known_limit": "Against measurements of liquid metals on crystals with a gap, this method's works of separation did worse than predicting no change. They are those of ideal, clean faces, and can be many times the measured ones, above all on diamond, SiC and nitrides.", "warnings": ["Only those faces of Sc₂O₃ that have small cells were tried, so it may have one of lower energy.", "Nothing tests how far the two crystals would react in time, or whether this interface could be grown. Other faces, endings or oxygen contents can give very different values."], "caution": "Some of these results are doubtful; see the notes after them.", "substrate": {"formula": "Sc2O3", "space_group": "Ia-3", "lattice_lengths_A": [9.841, 9.841, 9.841], "face": "(100)", "cells_in_the_ending": 1, "outer_planes_before_relaxing": "O, Sc₂ at 1.2 Å, Sc₂ at 1.5 Å, O₇ at 2.3 Å (the cut goes through a plane of O₈, and leaves it partly filled, with O)", "on_the_relaxed_bare_face": "each element's outermost atom lies at a depth of 0.0 Å for O and 1.2 Å for Sc", "hse06_gap_eV": 5.69, "r2scan_rvv10_gap_without_spin_orbit_coupling_eV": 4.42, "spin_orbit_coupling_included": false, "bare_ionisation_energy_eV": 6.22, "bare_electron_affinity_eV": 0.53}, "film": {"formula": "TiSi", "space_group": "Pnma", "lattice_lengths_A": [6.5, 3.627, 4.988], "face": "(210)", "cells_in_the_ending": 1, "outer_planes_before_relaxing": "Ti₂Si₂, Ti₂Si₂ at 0.7 Å, Ti₂Si₂ at 2.5 Å", "on_the_relaxed_bare_face": "each element's outermost atom lies at a depth of 0.0 Å for Si and 0.4 Å for Ti", "note": "The lattice lengths are the unstrained crystal's, and the bare levels the strained film's.", "bare_work_function_eV": 4.46}, "fit": "2 cells of TiSi(210) on 1 of Sc₂O₃(100), with [001] along [001], in 96.9 Å² and 240 atoms; the film is strained by +1.0% and −1.4% in the plane and +0.4% along its normal", "values": {"electron_barrier_eV": 1.33, "hole_barrier_eV": 4.35, "work_of_separation_J_per_m2": 1.57, "shortest_distance_across_A": 1.86, "interface_dipole_eV": 2.59}, "standard_errors": {}, "definitions": {"electron_barrier_eV": "The substrate's conduction edge less the Fermi level.", "hole_barrier_eV": "The Fermi level less the substrate's valence edge.", "work_of_separation_J_per_m2": "The energy to part the interface into two relaxed slabs, with the film still strained.", "shortest_distance_across_A": "The shortest distance between an atom of the substrate and one of the film.", "interface_dipole_eV": "How far joining raises the film's levels against the substrate's, from where a common vacuum level puts them."}, "search": ["the learned potential PET-MAD, with D3's dispersion, relaxed 48 placings of 2 pairs of endings, and has a work of separation of 1.81 J/m² for this one", "Sc₂O₃ ends, before relaxing and in one cell of its face, in O, Sc₂ at 1.2 Å, Sc₂ at 1.5 Å, O₇ at 2.3 Å (the cut goes through a plane of O₈, and leaves it partly filled, with O)", "TiSi ends, before relaxing and in one cell of its face, in Ti₂Si₂, Ti₂Si₂ at 0.7 Å, Ti₂Si₂ at 2.5 Å"], "other_endings": ["in the same DFT with Sc₂O₃ ending in O₂, Sc₂ at 1.2 Å, Sc₂ at 1.5 Å, O₆ at 2.3 Å (the cut goes through a plane of O₈, and leaves it partly filled, with O₂), which ranks 0.32 J/m² behind: electron barrier 1.36 eV, hole barrier 4.32 eV, dipole +0.88 eV and work of separation 1.14 J/m², with a bare ionisation energy of 7.90 eV for Sc₂O₃ and Si–O nearest across (its joined cell's furthest atom, of O, moved 0.82 Å)"], "bonding": "shortest distance across 1.86 Å (Ti–O, the film's atom first); contacts within 1.17 times their covalent radii and 0.7 Å of both atoms' shortest: Ti–O 5.2 per nm² at 1.86–2.02 Å, Si–Sc 5.2 per nm² at 2.80–3.20 Å, Ti–Sc 4.1 per nm² at 3.09–3.37 Å", "structure": {"cell_A": [[9.841, 0.0, 0.0], [0.0, 9.841, 0.0], [0.0, 0.0, 46.08]], "symbols": "O Sc Sc Sc Sc O O O O O O O O O O O Sc Sc Sc Sc Sc Sc Sc Sc O O O O O O O O O O O O Sc Sc Sc Sc Sc Sc Sc Sc O O O O O O O O O O O O Sc Sc Sc Sc Sc Sc Sc Sc O O O O O O O O O O O O Sc Sc Sc Sc Sc Sc Sc Sc O O O O O O O O O O O O Sc Sc Sc Sc Sc Sc Sc Sc O O O O O O O O O O O O Sc Sc Sc Sc Sc Sc Sc Sc O O O O O O O O O O O O Sc Sc Sc Sc Sc Sc Sc Sc O O O O O O O O O O O Sc Sc Sc Sc O Si Si Ti Ti Ti Ti Si Si Si Si Ti Ti Ti Ti Si Si Si Si Ti Ti Ti Ti Si Si Si Si Ti Ti Ti Ti Si Si Si Si Ti Ti Ti Ti Si Si Si Si Ti Ti Ti Ti Si Si Si Si Ti Ti Ti Ti Si Si Si Si Ti Ti Ti Ti Si Si Si Si Ti Ti Ti Ti Si Si Si Si Ti Ti Ti Ti Si Si", "substrate_atoms": 160, "positions_from_the_learned_potential_A": [[8.39, 6.14, 6.56], [4.57, 7.18, 7.75], [9.37, 7.32, 7.73], [2.41, 0.12, 8.08], [7.64, 4.93, 7.94], [1.34, 8.16, 8.28], [8.88, 3.5, 8.63], [6.15, 6.56, 8.55], [3.66, 1.53, 8.57], [3.5, 5.94, 8.66], [8.45, 8.69, 8.72], [6.58, 0.97, 8.76], [6.22, 3.91, 9.02], [1.18, 1.06, 9.18], [8.75, 6.11, 9.22], [3.91, 8.7, 8.78], [7.35, 7.49, 10.03], [7.42, 2.4, 9.73], [2.57, 2.32, 10.06], [2.43, 7.29, 9.96], [5.1, 0.45, 9.77], [9.69, 4.53, 10.12], [9.76, 9.53, 10.01], [5.03, 5.15, 9.97], [8.8, 1.18, 10.94], [3.89, 3.72, 10.91], [5.93, 8.7, 10.91], [1.1, 6.07, 10.88], [3.43, 1.04, 11.27], [1.53, 8.73, 11.19], [6.45, 6.02, 11.26], [8.31, 3.84, 11.32], [3.75, 6.43, 11.33], [6.11, 1.56, 11.34], [8.65, 8.36, 11.42], [1.2, 3.4, 11.24], [2.49, 4.91, 12.06], [7.33, 0.06, 12.07], [9.48, 2.44, 12.42], [0.35, 7.39, 12.42], [5.26, 7.39, 12.4], [4.62, 2.43, 12.42], [7.37, 4.92, 12.78], [2.47, 9.83, 12.76], [6.09, 3.4, 13.47], [3.75, 8.32, 13.47], [1.17, 1.52, 13.47], [8.67, 6.44, 13.47], [6.44, 8.78, 13.58], [8.32, 1.07, 13.58], [3.4, 3.85, 13.58], [1.52, 5.99, 13.58], [1.07, 8.67, 13.93], [5.99, 6.09, 13.93], [3.85, 1.17, 13.93], [8.78, 3.75, 13.93], [2.46, 2.46, 14.87], [2.46, 7.38, 14.87], [7.38, 7.38, 14.87], [7.38, 2.46, 14.87], [0.0, 5.27, 14.87], [4.92, 9.49, 14.87], [4.92, 4.57, 14.87], [0.0, 0.35, 14.87], [3.85, 6.09, 15.81], [8.78, 8.67, 15.81], [1.07, 3.75, 15.81], [5.99, 1.17, 15.81], [8.32, 5.99, 16.16], [6.44, 3.85, 16.16], [1.52, 1.07, 16.16], [3.4, 8.78, 16.16], [8.67, 1.52, 16.26], [1.17, 6.44, 16.26], [3.75, 3.4, 16.26], [6.09, 8.32, 16.26], [7.38, 0.0, 16.98], [2.46, 4.92, 16.98], [4.57, 7.38, 17.33], [5.27, 2.46, 17.33], [0.35, 2.46, 17.33], [9.49, 7.38, 17.33], [2.46, 0.0, 17.68], [7.38, 4.92, 17.68], [1.17, 8.32, 18.39], [8.67, 3.4, 18.39], [6.09, 6.44, 18.39], [3.75, 1.52, 18.39], [1.52, 3.85, 18.5], [3.4, 5.99, 18.5], [8.32, 8.78, 18.5], [6.44, 1.07, 18.5], [5.99, 3.75, 18.85], [1.07, 1.17, 18.85], [8.78, 6.09, 18.85], [3.85, 8.67, 18.85], [7.38, 7.38, 19.79], [7.38, 2.46, 19.79], [2.46, 2.46, 19.79], [2.46, 7.38, 19.79], [4.92, 0.35, 19.79], [0.0, 4.57, 19.79], [0.0, 9.49, 19.79], [4.92, 5.27, 19.79], [8.78, 1.17, 20.73], [3.85, 3.75, 20.73], [5.99, 8.67, 20.73], [1.07, 6.09, 20.73], [3.4, 1.07, 21.08], [1.52, 8.78, 21.08], [6.44, 5.99, 21.08], [8.32, 3.85, 21.08], [3.75, 6.44, 21.18], [6.09, 1.52, 21.18], [8.67, 8.32, 21.18], [1.17, 3.4, 21.18], [2.48, 4.9, 21.85], [7.38, 0.03, 21.86], [9.5, 2.45, 22.21], [0.36, 7.39, 22.21], [5.23, 7.39, 22.2], [4.58, 2.48, 22.21], [7.38, 4.92, 22.57], [2.46, 9.83, 22.56], [6.09, 3.45, 23.25], [3.73, 8.32, 23.34], [1.19, 1.49, 23.26], [8.7, 6.41, 23.47], [6.39, 8.83, 23.4], [8.32, 1.09, 23.4], [3.4, 3.86, 23.41], [1.58, 6.01, 23.37], [1.06, 8.65, 23.76], [5.96, 6.14, 23.75], [3.89, 1.17, 23.75], [8.81, 3.75, 23.76], [2.49, 2.4, 24.67], [2.37, 7.41, 24.77], [7.34, 7.51, 24.53], [7.42, 2.51, 24.64], [0.21, 5.21, 24.58], [4.86, 9.52, 24.67], [4.93, 4.61, 24.66], [0.0, 0.32, 24.65], [3.87, 6.1, 25.89], [8.59, 8.76, 25.47], [1.12, 3.71, 25.66], [6.02, 1.12, 25.74], [6.43, 3.88, 25.84], [1.49, 1.05, 25.89], [3.49, 8.68, 26.01], [8.63, 1.6, 26.12], [1.15, 6.32, 26.0], [3.78, 3.37, 26.07], [6.07, 8.14, 26.09], [7.43, 9.78, 26.68], [2.4, 4.91, 26.84], [5.41, 2.66, 26.96], [0.49, 2.26, 27.01], [1.96, 3.36, 28.18], [0.83, 2.33, 39.52], [1.83, 7.25, 39.52], [1.95, 9.77, 39.09], [0.72, 4.85, 39.09], [8.13, 2.88, 38.65], [9.3, 7.8, 38.65], [9.28, 0.56, 38.78], [8.15, 5.48, 38.78], [0.77, 9.47, 36.93], [1.9, 4.55, 36.93], [1.91, 7.13, 36.85], [0.76, 2.21, 36.85], [8.1, 0.23, 36.32], [9.33, 5.15, 36.32], [9.2, 7.73, 36.15], [8.23, 2.81, 36.15], [0.81, 6.79, 34.53], [1.86, 1.87, 34.53], [1.92, 4.45, 34.39], [0.74, 9.37, 34.39], [8.12, 7.38, 33.88], [9.31, 2.46, 33.89], [9.22, 5.06, 33.75], [8.19, 0.12, 33.76], [0.85, 4.11, 32.14], [1.85, 9.02, 32.15], [1.94, 1.78, 31.97], [0.77, 6.68, 31.93], [8.13, 4.69, 31.43], [9.29, 9.59, 31.47], [9.24, 2.36, 31.41], [8.17, 7.25, 31.32], [0.69, 1.34, 29.72], [1.91, 6.34, 29.53], [1.87, 8.98, 29.65], [0.75, 4.02, 29.66], [8.08, 1.99, 29.26], [9.35, 6.88, 29.12], [9.18, 9.42, 28.85], [8.24, 4.48, 28.73], [5.76, 2.33, 39.52], [6.75, 7.25, 39.52], [6.87, 9.77, 39.09], [5.64, 4.85, 39.09], [3.21, 2.88, 38.65], [4.38, 7.8, 38.65], [4.36, 0.56, 38.78], [3.22, 5.48, 38.78], [5.69, 9.47, 36.93], [6.82, 4.55, 36.93], [6.83, 7.13, 36.85], [5.68, 2.21, 36.85], [3.18, 0.23, 36.32], [4.41, 5.15, 36.32], [4.28, 7.73, 36.15], [3.31, 2.81, 36.15], [5.73, 6.79, 34.53], [6.78, 1.87, 34.53], [6.85, 4.45, 34.39], [5.66, 9.37, 34.39], [3.2, 7.38, 33.88], [4.39, 2.46, 33.89], [4.3, 5.06, 33.75], [3.28, 0.13, 33.77], [5.77, 4.08, 32.18], [6.74, 8.98, 32.13], [6.83, 1.72, 31.96], [5.64, 6.63, 31.9], [3.24, 4.75, 31.42], [4.37, 9.68, 31.47], [4.33, 2.4, 31.34], [3.31, 7.37, 31.17], [5.67, 1.39, 29.5], [6.84, 6.29, 29.47], [6.79, 8.91, 29.67], [5.81, 3.89, 29.75], [3.08, 2.13, 29.21], [4.55, 7.57, 26.99], [4.25, 9.51, 28.83], [4.41, 5.94, 29.24]], "relaxed_positions_A": [[8.39, 6.14, 6.56], [4.57, 7.18, 7.75], [9.37, 7.32, 7.73], [2.41, 0.12, 8.08], [7.64, 4.93, 7.94], [1.34, 8.16, 8.28], [8.88, 3.5, 8.63], [6.15, 6.56, 8.55], [3.66, 1.53, 8.57], [3.5, 5.94, 8.66], [8.45, 8.69, 8.72], [6.58, 0.97, 8.76], [6.22, 3.91, 9.02], [1.18, 1.06, 9.18], [8.75, 6.11, 9.22], [3.91, 8.7, 8.78], [7.35, 7.49, 10.03], [7.42, 2.4, 9.73], [2.57, 2.32, 10.06], [2.43, 7.29, 9.96], [5.1, 0.45, 9.77], [9.69, 4.53, 10.12], [9.76, 9.53, 10.01], [5.03, 5.15, 9.97], [8.8, 1.18, 10.94], [3.89, 3.72, 10.91], [5.93, 8.7, 10.91], [1.1, 6.07, 10.88], [3.43, 1.04, 11.27], [1.53, 8.73, 11.19], [6.45, 6.02, 11.26], [8.31, 3.84, 11.32], [3.75, 6.43, 11.33], [6.11, 1.56, 11.34], [8.65, 8.36, 11.42], [1.2, 3.4, 11.24], [2.49, 4.91, 12.06], [7.33, 0.06, 12.07], [9.48, 2.44, 12.42], [0.35, 7.39, 12.42], [5.26, 7.39, 12.4], [4.62, 2.43, 12.42], [7.37, 4.92, 12.78], [2.47, 9.83, 12.76], [6.09, 3.4, 13.47], [3.75, 8.32, 13.47], [1.17, 1.52, 13.47], [8.67, 6.44, 13.47], [6.44, 8.78, 13.58], [8.32, 1.07, 13.58], [3.4, 3.85, 13.58], [1.52, 5.99, 13.58], [1.07, 8.67, 13.93], [5.99, 6.09, 13.93], [3.85, 1.17, 13.93], [8.78, 3.75, 13.93], [2.46, 2.46, 14.87], [2.46, 7.38, 14.87], [7.38, 7.38, 14.87], [7.38, 2.46, 14.87], [0.0, 5.27, 14.87], [4.92, 9.49, 14.87], [4.92, 4.57, 14.87], [0.0, 0.35, 14.87], [3.85, 6.09, 15.81], [8.78, 8.67, 15.81], [1.07, 3.75, 15.81], [5.99, 1.17, 15.81], [8.32, 5.99, 16.16], [6.44, 3.85, 16.16], [1.52, 1.07, 16.16], [3.4, 8.78, 16.16], [8.67, 1.52, 16.26], [1.17, 6.44, 16.26], [3.75, 3.4, 16.26], [6.09, 8.32, 16.26], [7.38, 0.0, 16.98], [2.46, 4.92, 16.98], [4.57, 7.38, 17.33], [5.27, 2.46, 17.33], [0.35, 2.46, 17.33], [9.49, 7.38, 17.33], [2.46, 0.0, 17.68], [7.38, 4.92, 17.68], [1.17, 8.32, 18.39], [8.67, 3.4, 18.39], [6.09, 6.44, 18.39], [3.75, 1.52, 18.39], [1.52, 3.85, 18.5], [3.4, 5.99, 18.5], [8.32, 8.78, 18.5], [6.44, 1.07, 18.5], [5.99, 3.75, 18.85], [1.07, 1.17, 18.85], [8.78, 6.09, 18.85], [3.85, 8.67, 18.85], [7.38, 7.38, 19.79], [7.38, 2.46, 19.79], [2.46, 2.46, 19.79], [2.46, 7.38, 19.79], [4.92, 0.35, 19.79], [0.0, 4.57, 19.79], [0.0, 9.49, 19.79], [4.92, 5.27, 19.79], [8.78, 1.17, 20.73], [3.85, 3.75, 20.73], [5.99, 8.67, 20.73], [1.07, 6.09, 20.73], [3.4, 1.07, 21.08], [1.52, 8.78, 21.08], [6.44, 5.99, 21.08], [8.32, 3.85, 21.08], [3.75, 6.44, 21.18], [6.09, 1.52, 21.18], [8.67, 8.32, 21.18], [1.17, 3.4, 21.18], [2.48, 4.91, 21.88], [7.38, 0.03, 21.88], [9.5, 2.45, 22.24], [0.36, 7.39, 22.25], [5.23, 7.39, 22.22], [4.58, 2.48, 22.24], [7.38, 4.92, 22.61], [2.46, 9.83, 22.58], [6.1, 3.43, 23.27], [3.74, 8.32, 23.32], [1.18, 1.5, 23.25], [8.69, 6.41, 23.46], [6.41, 8.81, 23.4], [8.31, 1.09, 23.39], [3.4, 3.86, 23.41], [1.57, 5.99, 23.39], [1.06, 8.65, 23.75], [5.96, 6.12, 23.74], [3.89, 1.17, 23.75], [8.81, 3.75, 23.76], [2.48, 2.41, 24.7], [2.39, 7.41, 24.81], [7.33, 7.5, 24.58], [7.42, 2.5, 24.69], [0.2, 5.23, 24.65], [4.86, 9.5, 24.7], [4.92, 4.61, 24.71], [0.01, 0.32, 24.68], [3.86, 6.1, 25.87], [8.59, 8.76, 25.46], [1.13, 3.72, 25.65], [6.03, 1.12, 25.72], [6.43, 3.87, 25.86], [1.49, 1.06, 25.87], [3.49, 8.69, 25.98], [8.64, 1.59, 26.12], [1.15, 6.34, 26.02], [3.79, 3.35, 26.06], [6.06, 8.17, 26.07], [7.42, 9.75, 26.7], [2.42, 4.92, 26.88], [5.39, 2.63, 26.98], [0.5, 2.25, 27.04], [1.95, 3.36, 28.18], [0.82, 2.4, 39.54], [1.82, 7.31, 39.54], [1.93, 9.84, 39.12], [0.7, 4.92, 39.12], [8.12, 2.95, 38.67], [9.28, 7.87, 38.67], [9.27, 0.63, 38.81], [8.13, 5.55, 38.81], [0.75, 9.54, 36.95], [1.89, 4.62, 36.96], [1.9, 7.2, 36.87], [0.74, 2.27, 36.87], [8.08, 0.3, 36.35], [9.31, 5.22, 36.35], [9.19, 7.8, 36.17], [8.21, 2.87, 36.18], [0.8, 6.86, 34.56], [1.84, 1.94, 34.56], [1.91, 4.52, 34.42], [0.73, 9.44, 34.42], [8.11, 7.45, 33.91], [9.29, 2.53, 33.91], [9.21, 5.12, 33.76], [8.18, 0.19, 33.77], [0.84, 4.14, 32.16], [1.84, 9.05, 32.16], [1.94, 1.81, 31.99], [0.75, 6.71, 31.94], [8.12, 4.72, 31.44], [9.28, 9.63, 31.49], [9.24, 2.4, 31.42], [8.16, 7.29, 31.31], [0.7, 1.34, 29.74], [1.93, 6.34, 29.53], [1.85, 8.96, 29.63], [0.77, 4.01, 29.66], [8.06, 2.0, 29.28], [9.36, 6.9, 29.12], [9.16, 9.45, 28.88], [8.27, 4.51, 28.74], [5.74, 2.4, 39.54], [6.74, 7.31, 39.54], [6.86, 9.84, 39.12], [5.62, 4.92, 39.12], [3.2, 2.95, 38.67], [4.36, 7.87, 38.67], [4.35, 0.63, 38.81], [3.21, 5.55, 38.81], [5.67, 9.54, 36.95], [6.81, 4.62, 36.96], [6.82, 7.2, 36.87], [5.66, 2.27, 36.87], [3.16, 0.3, 36.35], [4.39, 5.22, 36.35], [4.27, 7.8, 36.17], [3.29, 2.87, 36.18], [5.72, 6.86, 34.56], [6.76, 1.94, 34.56], [6.83, 4.52, 34.42], [5.65, 9.44, 34.42], [3.19, 7.45, 33.91], [4.37, 2.53, 33.91], [4.29, 5.12, 33.76], [3.27, 0.19, 33.78], [5.76, 4.11, 32.21], [6.72, 9.02, 32.15], [6.83, 1.76, 31.96], [5.65, 6.67, 31.93], [3.24, 4.79, 31.44], [4.35, 9.71, 31.47], [4.33, 2.43, 31.35], [3.3, 7.39, 31.2], [5.66, 1.41, 29.53], [6.82, 6.32, 29.45], [6.77, 8.93, 29.67], [5.84, 3.91, 29.76], [3.09, 2.15, 29.21], [4.55, 7.6, 27.05], [4.22, 9.55, 28.82], [4.41, 5.88, 29.19]], "largest_force_eV_per_A": 0.018}, "notes_on_the_results": {"warnings": ["The slab of Sc₂O₃ carries a field, by which its levels are put 0.25 eV lower at the interface than in its middle. The values are less sure for that.", "Sc₂O₃'s bare levels, and so the dipole, are those of its partly filled plane, and may be far from a real surface's. So may the line-up, where the crystals hardly bond.", "The joined cell has rearranged, moving an atom of Ti in TiSi by 2.1 Å, and another search could end elsewhere.", "The crystals have begun to react or mix, and the values include that. These atoms have lost at least half of their shortest bonds to their own crystal, and are bonded to the other: 1 Ti of TiSi (from Si to O)."]}, "run_times": ["structure search with the learned potential PET-MAD and D3 (240 atoms): 565 s on 16 vCPUs (Intel Xeon).", "r²SCAN+rVV10 potentials and edges of a bulk crystal in our DFT code (40 atoms): 10 s on 16 vCPUs (Intel Xeon).", "HSE06 band edges of a bulk crystal in our DFT code (40 atoms): 41 s on 60 vCPUs (AMD EPYC).", "r²SCAN+rVV10 relaxation of a slab in our DFT code, 5 runs (80 to 240 atoms): 42 to 1,661 s each on 16 vCPUs (AMD EPYC, Intel Xeon).", "r²SCAN+rVV10 single point of a slab in our DFT code, 2 runs (240 atoms): 402 to 578 s each on 60 vCPUs (Intel Xeon).", "r²SCAN+rVV10 single point of a slab in our DFT code, 3 runs (80 to 160 atoms): 92 to 625 s each on 16 vCPUs (AMD EPYC, Intel Xeon)."]}